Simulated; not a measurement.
{"subject": "Diffusion of Cu along the (10-11)[1-210] symmetric tilt boundary of Ru (hcp)", "series": ["Solutes and the host's own atoms diffusing along the (10-11)[1-210] symmetric tilt boundary of Ru (hcp), in which the moving element changes", "Diffusion of Cu along grain boundaries of Ru (hcp), in which the boundary changes", "Diffusion of Cu along the (10-11)[1-210] symmetric tilt boundary of metals, in which the host changes"], "method": "Plane-wave PAW r²SCAN, at a cutoff of 450 eV, with no spin–orbit coupling, zero-point energy, tunnelling or entropy. The periodic cell has 140 sites and one defect, 8.3 Å from its images. Its size is fixed, as are the atoms at its second boundary, 14.4 Å away. The perfect crystal's cell has 96 sites, and meshes that are about as dense. A learned potential proposed the defect's forms and the hops between them, some of several atoms at once, within about 4.5 Å of the boundary. An optimiser of ours then relaxed on r²SCAN's forces the forms that might be lowest, and the forms and saddles of the lowest routes, aiming at 0.03 eV/Å, on 6 k-points and with a Gaussian smearing of 0.25 eV. Those runs had no spin. It passed by those of the host's hops that the potential, corrected by the case's DFT results, put about 0.3 eV or more under their route's top. Hops in which atoms pass from site to site in a ring round the cell were left out. Each relaxed hop was traced from end to end, in steps that move no atom by more than about 1 Å, so a short one may have no points but its ends and its top. No frequencies were calculated. Each energy is a single point on 29 k-points, with a search for lower electronic states, extrapolated from a smearing of 0.15 eV. There the program solves a few k-points and interpolates to the rest, and the search's trials take a coarser mesh. The other methods are such single points on r²SCAN's deciding structures, on 29 k-points, scaled to their own volume of Ru: PBEsol (360 eV, lengths × 0.9954) and RPBE (360 eV, lengths × 1.0116). Lengths, charges and moments are r²SCAN's. A route is a chain of hops that carries Cu on without end, at least partly along the named direction, and its migration barrier is its highest point over that defect's lowest form. A guest and its vacancy or extra atom travel together, within about half the cell's width, so routes on which they part are left out. Each activation energy counts from the lowest state in its own cell, so where the boundary binds the mover it can have a higher one than the crystal and still carry more. An activation energy adds the cost of forming that defect from the lowest state of Cu in the same cell, with the host's atoms taken from or given to the perfect crystal.", "known_errors": "In random cases without a gap, a second search, twice as hard and on another potential, changed the easiest direction's value by 0.03 eV on average (2% of the mean value), and by over 0.1 eV in 4 of 32, and the other direction's by 0.02 eV on average (1% of the mean value), and by over 0.1 eV in 3 of 32. In tests, mostly of metals' grain boundaries, a new search in a cell of about twice the area changed the easiest direction's value by 0.15 eV on average (8% of the mean value), and by over 0.1 eV in 7 of 12, and the other direction's by 0.13 eV on average (6% of the mean value), and by over 0.1 eV in 3 of 11. One ordered boundary or interface at 0 K isn't a real one, which is more disordered and has many routes.", "lab_check": "This sort missed its lab check, of activation energies in metals. Differences between guests in one metal were off by 0.41 eV, or 148% of their measured size. Differences between metals' self-diffusion were off by 0.50 eV, or 54% of their measured size. Most guests' measurements are of the triple product, which includes segregation, and were compared with the route's top over the guest in the perfect crystal. The median of three of our higher-energy boundaries stood for a polycrystal. Each was taken in its easiest direction, though a real polycrystal needs the harder ones too.", "clean_boundary": {"method": "r²SCAN", "crystal": "hcp", "disorientation_deg": 57.59, "energy_J_m2": 0.591, "excess_volume_A": 0.06, "work_of_separation_J_m2": 5.73, "roomiest_hole_radius_A": 1.89, "roomiest_hole_radius_in_the_bulk_A": 1.89, "repeat_in_coincidence_cells": 1, "found_by": "A search of 1,969 trials on interatomic potentials, ranked by the learned PET-MAD, varied the grains' slide, the boundary's number of atoms and its repeat, at the crystal's composition. r²SCAN relaxed the lowest candidates, and this is the lowest of those that ended soundly, or the simplest that ties with it."}, "in_the_perfect_crystal": [{"defect": "Cu on a site", "searched": {"PET-MAD": {"starts": 5, "forms": 1}, "r²SCAN": {"forms": 1}}, "forms": [{"form": "A", "Cu": {"neighbours_A": {"Ru": [2.65, 2.65, 2.65, 2.65, 2.65, 2.65, 2.71, 2.71, 2.71, 2.71, 2.71, 2.71]}, "next_atom_beyond_those_A": 3.78, "Voronoi_volume_A3": 13.6, "from_the_nearest_Ru_site_A": 0.0, "Bader_charge_e": 0.07}, "over_the_lowest_form_eV": {"r²SCAN": 0.0}}], "lowest_form_over_the_lowest_state_of_Cu_here_eV": {"r²SCAN": 0.0, "PBEsol": 0.0, "RPBE": 0.0}}, {"defect": "Cu in place of Ru, with one Ru vacancy", "searched": {"PET-MAD": {"starts": 40, "forms": 9, "paths": 29}, "r²SCAN": {"forms": 6, "paths": 2, "further_tops_looked_at": 2}}, "forms": [{"form": "A", "Cu": {"neighbours_A": {"Ru": [2.62, 2.62, 2.65, 2.67, 2.67, 2.67, 2.67, 2.7, 2.7, 2.72, 2.72]}, "next_atom_beyond_those_A": 3.76, "Voronoi_volume_A3": 14.6, "from_the_nearest_Ru_site_A": 0.03, "Bader_charge_e": 0.06}, "emptiest_Ru_site_before_it_was_emptied": {"neighbours_A": {"Ru": [2.64, 2.64, 2.64, 2.64, 2.64, 2.64, 2.7, 2.7, 2.7, 2.7, 2.7, 2.7]}, "next_atom_beyond_those_A": 3.78, "Voronoi_volume_A3": 13.5}, "nearest_atom_to_that_site_now_A": 2.61, "Cu_to_that_A": 2.62, "over_the_lowest_form_eV": {"r²SCAN": 0.0}}, {"form": "B", "Cu": {"neighbours_A": {"Ru": [2.64, 2.64, 2.64, 2.64, 2.65, 2.65, 2.69, 2.7, 2.71, 2.72, 2.76]}, "next_atom_beyond_those_A": 3.75, "Voronoi_volume_A3": 14.6, "from_the_nearest_Ru_site_A": 0.02, "Bader_charge_e": 0.05}, "emptiest_Ru_site_before_it_was_emptied": {"neighbours_A": {"Ru": [2.64, 2.64, 2.64, 2.64, 2.64, 2.64, 2.7, 2.7, 2.7, 2.7, 2.7, 2.7]}, "next_atom_beyond_those_A": 3.78, "Voronoi_volume_A3": 13.5}, "nearest_atom_to_that_site_now_A": 2.61, "Cu_to_that_A": 2.69, "over_the_lowest_form_eV": {"r²SCAN": 0.03}}], "lowest_form_over_the_lowest_state_of_Cu_here_eV": {"r²SCAN": 2.62, "PBEsol": 2.83, "RPBE": 2.45}, "main_hops": [{"hop": 1, "between_forms": ["A", "A"], "atoms_that_move_A": [["Cu", 2.59]], "Cu_at_the_top": {"neighbours_A": {"Ru": [2.42, 2.42, 2.42, 2.42]}, "next_atom_beyond_those_A": 2.97, "Voronoi_volume_A3": 17.1, "Bader_charge_e": 0.15}, "top_over_its_two_ends_eV": {"r²SCAN": [1.29, 1.29]}, "top_over_the_lowest_form_eV": {"r²SCAN": 1.29}}, {"hop": 2, "between_forms": ["A", "B"], "atoms_that_move_A": [["Ru", 2.6]], "Ru_at_the_top": {"neighbours_A": {"Ru": [2.42, 2.45, 2.46], "Cu": [2.48]}, "next_atom_beyond_those_A": 2.92, "Voronoi_volume_A3": 17.2, "Bader_charge_e": 0.05}, "top_over_its_two_ends_eV": {"r²SCAN": [2.12, 2.09]}, "top_over_the_lowest_form_eV": {"r²SCAN": 2.12}}], "lowest_route_in_any_direction": {"hops_in_a_repeat": 6, "repeat_A": 4.26, "highest_hop": 2, "migration_barrier_eV": {"r²SCAN": 2.12, "PBEsol": 2.18, "RPBE": 1.98}}}, {"defect": "Cu as an interstitial, or on a site beside an interstitial Ru atom", "not_calculated": "The learned potential put this defect's forms, and any routes that it found, over 1 eV above another's."}], "at_the_boundary": [{"defect": "Cu on a site", "searched": {"PET-MAD": {"starts": 22, "forms": 6}, "r²SCAN": {"forms": 4}}, "forms": [{"form": "A", "Cu": {"height_A": 0.0, "neighbours_A": {"Ru": [2.54, 2.54, 2.6, 2.6, 2.6, 2.61, 2.61, 2.64, 2.65, 2.69, 2.69]}, "next_atom_beyond_those_A": 3.71, "Voronoi_volume_A3": 13.0, "from_the_nearest_Ru_site_A": 0.06, "Bader_charge_e": 0.03}, "over_the_lowest_form_eV": {"r²SCAN": 0.0}}], "lowest_form_over_the_lowest_state_of_Cu_here_eV": {"r²SCAN": 0.0, "PBEsol": 0.0, "RPBE": 0.0}}, {"defect": "Cu in place of Ru, with one Ru vacancy", "searched": {"PET-MAD": {"starts": 134, "forms": 109, "paths": 336}, "r²SCAN": {"forms": 13, "paths": 9, "further_tops_looked_at": 4}}, "forms": [{"form": "A", "Cu": {"height_A": 0.0, "neighbours_A": {"Ru": [2.51, 2.51, 2.58, 2.58, 2.61, 2.62, 2.62, 2.64, 2.66, 2.72]}, "next_atom_beyond_those_A": 3.6, "Voronoi_volume_A3": 13.9, "from_the_nearest_Ru_site_A": 0.04, "Bader_charge_e": 0.01}, "emptiest_Ru_site_before_it_was_emptied": {"height_A": 0.0, "neighbours_A": {"Ru": [2.53, 2.53, 2.61, 2.61, 2.61, 2.61, 2.62, 2.62, 2.62, 2.7, 2.7]}, "next_atom_beyond_those_A": 3.7, "Voronoi_volume_A3": 13.0}, "nearest_atom_to_that_site_now_A": 2.4, "Cu_to_that_A": 2.68, "over_the_lowest_form_eV": {"r²SCAN": 0.0}}, {"form": "B", "Cu": {"height_A": 1.87, "neighbours_A": {"Ru": [2.58, 2.61, 2.67, 2.67, 2.68, 2.69, 2.71, 2.71, 2.73, 2.74, 2.74]}, "next_atom_beyond_those_A": 3.71, "Voronoi_volume_A3": 14.6, "from_the_nearest_Ru_site_A": 0.06, "Bader_charge_e": 0.04}, "emptiest_Ru_site_before_it_was_emptied": {"height_A": 0.0, "neighbours_A": {"Ru": [2.53, 2.53, 2.61, 2.61, 2.61, 2.61, 2.62, 2.62, 2.62, 2.7, 2.7]}, "next_atom_beyond_those_A": 3.7, "Voronoi_volume_A3": 13.0}, "nearest_atom_to_that_site_now_A": 2.41, "Cu_to_that_A": 2.59, "over_the_lowest_form_eV": {"r²SCAN": 0.19}}, {"form": "C", "Cu": {"height_A": 0.0, "neighbours_A": {"Ru": [2.51, 2.53, 2.6, 2.6, 2.6, 2.62, 2.64, 2.64, 2.65, 2.68, 2.69]}, "next_atom_beyond_those_A": 3.69, "Voronoi_volume_A3": 13.0, "from_the_nearest_Ru_site_A": 0.04, "Bader_charge_e": 0.03}, "emptiest_Ru_site_before_it_was_emptied": {"height_A": 2.28, "neighbours_A": {"Ru": [2.53, 2.61, 2.63, 2.63, 2.68, 2.68, 2.68, 2.68, 2.7, 2.7, 2.89, 2.89]}, "next_atom_beyond_those_A": 3.7, "Voronoi_volume_A3": 13.7}, "nearest_atom_to_that_site_now_A": 2.39, "Cu_to_that_A": 4.57, "over_the_lowest_form_eV": {"r²SCAN": 0.44}}, {"form": "D", "Cu": {"height_A": 0.05, "neighbours_A": {"Ru": [2.52, 2.57, 2.57, 2.6, 2.6, 2.6, 2.63, 2.64, 2.69, 2.7]}, "next_atom_beyond_those_A": 3.67, "Voronoi_volume_A3": 14.2, "from_the_nearest_Ru_site_A": 0.11, "Bader_charge_e": 0.01}, "emptiest_Ru_site_before_it_was_emptied": {"height_A": 1.88, "neighbours_A": {"Ru": [2.61, 2.61, 2.61, 2.67, 2.68, 2.68, 2.7, 2.7, 2.72, 2.72, 2.72, 2.72]}, "next_atom_beyond_those_A": 3.76, "Voronoi_volume_A3": 13.6}, "nearest_atom_to_that_site_now_A": 2.49, "Cu_to_that_A": 2.52, "over_the_lowest_form_eV": {"r²SCAN": 0.5}}, {"form": "E", "Cu": {"height_A": 0.02, "neighbours_A": {"Ru": [2.59, 2.6, 2.61, 2.7, 2.72, 2.74, 2.74, 2.75, 2.86, 2.87, 2.9, 2.91]}, "next_atom_beyond_those_A": 3.68, "Voronoi_volume_A3": 15.1, "from_the_nearest_Ru_site_A": 0.03, "Bader_charge_e": 0.08}, "emptiest_Ru_site_before_it_was_emptied": {"height_A": 1.88, "neighbours_A": {"Ru": [2.61, 2.61, 2.61, 2.67, 2.68, 2.68, 2.7, 2.7, 2.72, 2.72, 2.72, 2.72]}, "next_atom_beyond_those_A": 3.76, "Voronoi_volume_A3": 13.6}, "nearest_atom_to_that_site_now_A": 2.5, "Cu_to_that_A": 2.71, "over_the_lowest_form_eV": {"r²SCAN": 0.88}}, {"form": "F", "Cu": {"height_A": 1.92, "neighbours_A": {"Ru": [2.59, 2.59, 2.6, 2.66, 2.67, 2.69, 2.69, 2.71, 2.72, 2.73, 2.77]}, "next_atom_beyond_those_A": 3.71, "Voronoi_volume_A3": 14.7, "from_the_nearest_Ru_site_A": 0.08, "Bader_charge_e": 0.05}, "emptiest_Ru_site_before_it_was_emptied": {"height_A": 0.0, "neighbours_A": {"Ru": [2.62, 2.62, 2.62, 2.7, 2.7, 2.72, 2.72, 2.72, 2.72, 2.89, 2.89, 2.89, 2.89]}, "next_atom_beyond_those_A": 3.77, "Voronoi_volume_A3": 14.1}, "nearest_atom_to_that_site_now_A": 2.56, "Cu_to_that_A": 2.71, "over_the_lowest_form_eV": {"r²SCAN": 0.97}}], "lowest_form_over_the_lowest_state_of_Cu_here_eV": {"r²SCAN": 1.98, "PBEsol": 2.14, "RPBE": 1.86}, "main_hops": [{"hop": 1, "between_forms": ["B", "D"], "atoms_that_move_A": [["Cu", 2.5]], "Cu_at_the_top": {"height_A": 0.8, "neighbours_A": {"Ru": [2.35, 2.42, 2.44, 2.47, 2.78, 2.9, 2.95, 2.96]}, "next_atom_beyond_those_A": 3.42, "Voronoi_volume_A3": 16.6, "Bader_charge_e": 0.12}, "top_over_its_two_ends_eV": {"r²SCAN": [1.41, 1.09]}, "top_over_the_lowest_form_eV": {"r²SCAN": 1.6}}, {"hop": 2, "between_forms": ["C", "C"], "atoms_that_move_A": [["Ru", 2.64]], "Ru_at_the_top": {"height_A": 2.1, "neighbours_A": {"Ru": [2.43, 2.53, 2.55, 2.55, 2.63, 2.64, 2.69, 2.7]}, "next_atom_beyond_those_A": 3.48, "Voronoi_volume_A3": 16.4, "Bader_charge_e": 0.06}, "top_over_its_two_ends_eV": {"r²SCAN": [1.39, 1.39]}, "top_over_the_lowest_form_eV": {"r²SCAN": 1.82}}, {"hop": 3, "between_forms": ["C", "D"], "atoms_that_move_A": [["Ru", 2.53]], "Ru_at_the_top": {"height_A": 1.9, "neighbours_A": {"Ru": [2.51, 2.52, 2.52, 2.54]}, "next_atom_beyond_those_A": 2.87, "Voronoi_volume_A3": 17.2, "Bader_charge_e": 0.03}, "top_over_its_two_ends_eV": {"r²SCAN": [1.43, 1.37]}, "top_over_the_lowest_form_eV": {"r²SCAN": 1.87}}, {"hop": 4, "between_forms": ["E", "F"], "atoms_that_move_A": [["Cu", 2.7]], "Cu_at_the_top": {"height_A": 1.07, "neighbours_A": {"Ru": [2.4, 2.43, 2.46, 2.48]}, "next_atom_beyond_those_A": 2.84, "Voronoi_volume_A3": 17.3, "Bader_charge_e": 0.14}, "top_over_its_two_ends_eV": {"r²SCAN": [1.13, 1.04]}, "top_over_the_lowest_form_eV": {"r²SCAN": 2.01}}, {"hop": 5, "between_forms": ["B", "F"], "atoms_that_move_A": [["Ru", 2.6]], "Ru_at_the_top": {"height_A": 0.03, "neighbours_A": {"Ru": [2.44, 2.46, 2.47, 2.83, 2.93, 2.95, 3.0, 3.13, 3.17], "Cu": [2.48]}, "next_atom_beyond_those_A": 3.63, "Voronoi_volume_A3": 17.0, "Bader_charge_e": 0.05, "moment_muB": 0.45}, "top_over_its_two_ends_eV": {"r²SCAN": [2.33, 1.55]}, "top_over_the_lowest_form_eV": {"r²SCAN": 2.52}}], "lowest_route_along_[1-210]": {"hops_in_a_repeat": 6, "repeat_A": {"[1-210]": 2.7, "[10-1-2]": 0.0}, "highest_hop": 3, "migration_barrier_eV": {"r²SCAN": 1.87, "PBEsol": 1.96, "RPBE": 1.72}}, "lowest_route_along_[10-1-2]": {"hops_in_a_repeat": 9, "repeat_A": {"[1-210]": 1.35, "[10-1-2]": 4.86}, "highest_hop": 5, "migration_barrier_eV": {"r²SCAN": 2.52, "PBEsol": 2.62, "RPBE": 2.32}}}, {"defect": "Cu as an interstitial, or on a site beside an interstitial Ru atom", "not_calculated": "The learned potential put this defect's forms, and any routes that it found, over 1 eV above another's."}], "result": {"in the perfect crystal": {"carried_in_r²SCAN_by": "Cu in place of Ru, with one Ru vacancy", "activation_energy_eV": {"r²SCAN": 4.74, "PBEsol": 5.02, "RPBE": 4.43}}, "along [1-210]": {"carried_in_r²SCAN_by": "Cu in place of Ru, with one Ru vacancy", "activation_energy_eV": {"r²SCAN": 3.85, "PBEsol": 4.09, "RPBE": 3.58}}, "along [10-1-2]": {"carried_in_r²SCAN_by": "Cu in place of Ru, with one Ru vacancy", "activation_energy_eV": {"r²SCAN": 4.5, "PBEsol": 4.76, "RPBE": 4.18}}, "easiest_top_over_the_lowest_state_in_the_perfect_crystal_eV": {"r²SCAN": 3.32, "PBEsol": 3.53, "RPBE": 3.11}, "easiest_direction_less_the_perfect_crystal_eV": {"r²SCAN": -0.89, "PBEsol": -0.93, "RPBE": -0.85}, "with_the_segregation_energy_counted": {"about": "That difference plus the segregation energy is the change in the activation energy of the flux of Cu, while it's dilute and in equilibrium with the perfect crystal. A strongly bound one soon fills its sites, and then gains less."}, "log10_rates": {"about": "The common logarithm of (kT/h) exp(−E/kT), per second, with that activation energy as E. The prefactor is assumed, and entropies and correlation are left out, so it may be off by a few powers of ten.", "at_100_C": {"easiest direction": {"r²SCAN": -39.1, "PBEsol": -42.3, "RPBE": -35.5, "spread": 6.8}, "perfect crystal": {"r²SCAN": -51.1, "PBEsol": -54.9, "RPBE": -46.9, "spread": 8.0}}, "at_400_C": {"easiest direction": {"r²SCAN": -15.7, "PBEsol": -17.5, "RPBE": -13.7, "spread": 3.8}, "perfect crystal": {"r²SCAN": -22.3, "PBEsol": -24.4, "RPBE": -20.0, "spread": 4.4}}}}, "structures": {"of": "Cu in place of Ru, with one Ru vacancy, at the boundary, relaxed in r²SCAN", "cell_A": [[6.7603, -4.8633, 0.0], [6.7603, 4.8633, 0.0], [0.0, 0.0, 28.8611]], "boundary_at_z_A": 14.43, "symbols": "Ru Ru Ru Ru Ru Ru Ru Ru Ru Ru Ru Ru Ru Ru Ru Ru Ru Ru Ru Ru Ru Ru Ru Ru Ru Ru Ru Ru Ru Ru Ru Ru Ru Ru Ru Ru Ru Ru Ru Ru Ru Ru Ru Ru Ru Ru Ru Ru Ru Ru Ru Ru Ru Ru Ru Ru Ru Ru Ru Ru Ru Ru Ru Ru Ru Ru Ru Ru Ru Ru Ru Ru Ru Ru Ru Ru Ru Ru Ru Ru Ru Ru Ru Ru Ru Ru Ru Ru Ru Ru Ru Ru Ru Ru Ru Ru Ru Ru Ru Ru Ru Ru Ru Ru Ru Ru Ru Ru Ru Ru Ru Ru Ru Ru Ru Ru Ru Ru Ru Ru Ru Ru Ru Ru Ru Ru Ru Ru Ru Ru Ru Ru Ru Ru Ru Ru Ru Ru Cu", "lowest_form_A": [[2.03, 2.2, 0.0], [0.68, 4.43, 0.0], [0.68, 0.77, 1.88], [0.68, 0.77, 26.98], [4.73, 2.2, 0.0], [3.38, 4.43, 0.0], [3.38, 0.77, 1.88], [3.38, 0.77, 26.98], [7.44, 2.2, 0.0], [6.08, 4.43, 0.0], [6.08, 0.77, 1.88], [6.08, 0.77, 26.98], [10.14, 2.2, 0.0], [8.79, 4.43, 0.0], [8.79, 0.77, 1.88], [8.79, 0.77, 26.98], [12.84, 2.2, 0.0], [11.49, 4.43, 0.0], [11.49, 0.77, 1.88], [11.49, 0.77, 26.98], [0.67, 3.35, 2.29], [2.03, 1.86, 3.99], [-0.68, 4.47, 4.31], [0.67, 2.99, 6.04], [2.02, 0.74, 6.38], [-0.68, 4.11, 8.1], [0.67, 1.86, 8.44], [2.03, 0.39, 10.16], [-0.7, 3.01, 10.5], [0.68, 1.52, 12.19], [0.67, 4.09, 12.56], [-0.66, 2.68, 14.43], [0.67, 4.09, 16.3], [0.68, 1.52, 16.67], [-0.7, 3.01, 18.36], [2.03, 0.39, 18.7], [0.67, 1.86, 20.42], [-0.68, 4.11, 20.76], [2.02, 0.74, 22.48], [0.67, 2.99, 22.83], [-0.68, 4.47, 24.56], [2.03, 1.85, 24.88], [0.68, 3.34, 26.58], [3.38, 3.35, 2.29], [4.73, 1.85, 3.99], [2.03, 4.47, 4.31], [3.38, 2.98, 6.04], [4.73, 0.74, 6.38], [2.03, 4.11, 8.09], [3.38, 1.86, 8.44], [4.72, 0.38, 10.16], [2.04, 2.98, 10.5], [3.37, 1.5, 12.28], [3.38, 4.08, 12.57], [2.06, 2.66, 14.43], [3.37, 4.08, 16.29], [3.37, 1.5, 16.58], [2.04, 2.98, 18.37], [4.72, 0.38, 18.7], [3.38, 1.86, 20.42], [2.03, 4.11, 20.77], [4.73, 0.74, 22.48], [3.38, 2.98, 22.83], [2.03, 4.47, 24.55], [4.73, 1.85, 24.88], [3.38, 3.34, 26.58], [6.08, 3.34, 2.28], [7.44, 1.85, 3.99], [4.73, 4.47, 4.31], [6.08, 2.98, 6.04], [7.43, 0.74, 6.39], [4.73, 4.11, 8.1], [6.08, 1.87, 8.44], [7.44, 0.38, 10.16], [4.73, 2.99, 10.51], [6.07, 1.5, 12.18], [6.07, 4.1, 12.55], [4.66, 2.65, 14.43], [6.04, 0.42, 14.43], [6.07, 4.1, 16.32], [6.07, 1.5, 16.69], [4.73, 2.99, 18.35], [7.44, 0.38, 18.7], [6.08, 1.87, 20.42], [4.73, 4.11, 20.76], [7.43, 0.74, 22.48], [6.08, 2.98, 22.83], [4.73, 4.47, 24.55], [7.44, 1.85, 24.87], [6.08, 3.34, 26.58], [8.79, 3.34, 2.28], [10.14, 1.86, 3.99], [7.44, 4.47, 4.31], [8.79, 2.98, 6.03], [10.14, 0.74, 6.39], [7.43, 4.12, 8.1], [8.79, 1.87, 8.43], [10.14, 0.38, 10.15], [7.45, 3.01, 10.51], [8.79, 1.5, 12.18], [8.8, 4.09, 12.56], [7.45, 2.66, 14.43], [8.78, 0.41, 14.43], [8.8, 4.09, 16.3], [8.79, 1.5, 16.68], [7.45, 3.01, 18.36], [10.14, 0.38, 18.71], [8.79, 1.87, 20.43], [7.43, 4.11, 20.77], [10.14, 0.74, 22.48], [8.79, 2.98, 22.83], [7.44, 4.47, 24.55], [10.14, 1.85, 24.87], [8.79, 3.34, 26.58], [11.49, 3.34, 2.28], [12.84, 1.85, 3.99], [10.14, 4.47, 4.31], [11.49, 2.98, 6.03], [12.84, 0.74, 6.38], [10.14, 4.12, 8.09], [11.49, 1.87, 8.43], [12.84, 0.38, 10.16], [10.12, 3.0, 10.49], [11.49, 1.5, 12.17], [11.48, 4.11, 12.57], [10.14, 2.66, 14.43], [11.51, 0.41, 14.43], [11.48, 4.11, 16.29], [11.49, 1.5, 16.69], [10.12, 3.0, 18.37], [12.84, 0.38, 18.7], [11.49, 1.87, 20.43], [10.14, 4.11, 20.78], [12.84, 0.74, 22.48], [11.49, 2.98, 22.83], [10.14, 4.47, 24.55], [12.84, 1.85, 24.88], [11.49, 3.34, 26.58], [0.7, 0.4, 14.43]], "top_of_the_easiest_route_A": [[2.03, 2.2, 0.0], [0.68, 4.43, 0.0], [0.68, 0.77, 1.88], [0.68, 0.77, 26.98], [4.73, 2.2, 0.0], [3.38, 4.43, 0.0], [3.38, 0.77, 1.88], [3.38, 0.77, 26.98], [7.44, 2.2, 0.0], [6.08, 4.43, 0.0], [6.08, 0.77, 1.88], [6.08, 0.77, 26.98], [10.14, 2.2, 0.0], [8.79, 4.43, 0.0], [8.79, 0.77, 1.88], [8.79, 0.77, 26.98], [12.84, 2.2, 0.0], [11.49, 4.43, 0.0], [11.49, 0.77, 1.88], [11.49, 0.77, 26.98], [0.67, 3.34, 2.28], [2.02, 1.85, 3.98], [-0.68, 4.47, 4.3], [0.68, 2.98, 6.02], [2.03, 0.74, 6.37], [-0.68, 4.09, 8.07], [0.66, 1.85, 8.43], [2.02, 0.37, 10.15], [-0.68, 2.99, 10.48], [0.68, 1.52, 12.16], [0.7, 4.03, 12.58], [-0.64, 2.68, 14.38], [0.66, 4.12, 16.27], [0.68, 1.55, 16.67], [-0.68, 2.99, 18.38], [2.02, 0.39, 18.73], [0.67, 1.87, 20.43], [-0.68, 4.12, 20.78], [2.03, 0.75, 22.49], [0.68, 2.99, 22.84], [-0.68, 4.47, 24.56], [2.03, 1.86, 24.88], [0.68, 3.35, 26.58], [3.38, 3.34, 2.28], [4.73, 1.85, 3.98], [2.03, 4.47, 4.3], [3.38, 2.98, 6.02], [4.73, 0.74, 6.37], [2.0, 4.11, 8.11], [3.37, 1.87, 8.43], [4.73, 0.37, 10.14], [2.02, 2.98, 10.48], [3.43, 1.5, 12.15], [3.43, 4.06, 12.54], [2.0, 2.67, 14.45], [3.35, 0.4, 14.41], [3.38, 4.12, 16.33], [3.37, 1.5, 16.7], [2.03, 3.0, 18.38], [4.74, 0.38, 18.72], [3.38, 1.87, 20.44], [2.03, 4.12, 20.78], [4.73, 0.75, 22.49], [3.38, 2.99, 22.84], [2.03, 4.47, 24.56], [4.73, 1.86, 24.88], [3.38, 3.34, 26.58], [6.08, 3.34, 2.28], [7.44, 1.85, 3.98], [4.73, 4.47, 4.3], [6.08, 2.98, 6.02], [7.43, 0.74, 6.37], [4.73, 4.11, 8.06], [6.08, 1.85, 8.43], [7.43, 0.37, 10.14], [4.71, 3.01, 10.41], [6.04, 2.8, 12.53], [4.68, 2.66, 14.64], [6.06, 0.51, 14.26], [6.09, 4.1, 16.35], [6.09, 1.5, 16.68], [4.75, 3.01, 18.39], [7.44, 0.38, 18.72], [6.09, 1.87, 20.44], [4.73, 4.12, 20.78], [7.44, 0.75, 22.49], [6.08, 2.99, 22.84], [4.73, 4.47, 24.56], [7.44, 1.86, 24.88], [6.08, 3.34, 26.58], [8.79, 3.34, 2.28], [10.14, 1.85, 3.98], [7.43, 4.47, 4.3], [8.79, 2.98, 6.03], [10.13, 0.74, 6.37], [7.43, 4.11, 8.06], [8.78, 1.87, 8.43], [10.14, 0.37, 10.15], [7.44, 3.01, 10.42], [8.73, 1.51, 12.15], [8.75, 4.05, 12.53], [7.51, 2.63, 14.57], [8.83, 0.41, 14.41], [8.81, 4.1, 16.34], [8.79, 1.5, 16.7], [7.44, 3.0, 18.4], [10.15, 0.39, 18.72], [8.79, 1.87, 20.44], [7.44, 4.12, 20.79], [10.14, 0.75, 22.49], [8.79, 2.99, 22.84], [7.44, 4.47, 24.56], [10.14, 1.86, 24.88], [8.79, 3.34, 26.58], [11.49, 3.34, 2.28], [12.84, 1.85, 3.98], [10.14, 4.47, 4.3], [11.48, 2.98, 6.03], [12.84, 0.74, 6.37], [10.15, 4.11, 8.11], [11.49, 1.85, 8.43], [12.84, 0.37, 10.2], [10.12, 2.99, 10.48], [11.49, 1.5, 12.14], [11.45, 4.03, 12.56], [10.16, 2.65, 14.46], [11.58, 0.37, 14.36], [11.51, 4.13, 16.29], [11.5, 1.51, 16.66], [10.14, 3.01, 18.37], [12.85, 0.39, 18.72], [11.5, 1.88, 20.44], [10.14, 4.12, 20.78], [12.84, 0.75, 22.49], [11.49, 2.99, 22.84], [10.14, 4.47, 24.56], [12.84, 1.86, 24.88], [11.49, 3.34, 26.58], [0.66, 0.36, 14.4]]}, "run_times": ["search for forms and paths on the learned potential PET-MAD, 14 runs (95 to 140 atoms): 2 to 3,589 s each on 8 vCPUs (AMD EPYC, Intel Xeon).", "search for forms and paths on the learned potential PET-MAD, 2 runs (139 to 141 atoms): 728 to 4,123 s each on 16 vCPUs (Intel Xeon).", "r²SCAN relaxations of forms, paths and saddles in the DFT code, in which at least one calculation stopped for want of memory, 9 runs: 495 to 1,140 s each on 8 vCPUs (AMD EPYC, Intel Xeon).", "r²SCAN relaxations of forms, paths and saddles in the DFT code, 9 runs (139 to 140 atoms): 353 to 1,122 s each on 16 vCPUs (AMD EPYC, Intel Xeon).", "r²SCAN single point, with a search for lower electronic states, in the DFT code, 12 runs (139 to 140 atoms): 48 to 86 s each on one H100.", "PBEsol stresses of the perfect crystal, for its lattice, in the DFT code (2 atoms): 13 s on 16 vCPUs (AMD EPYC).", "PBEsol single point, with a search for lower electronic states, in the DFT code, 5 runs (139 to 140 atoms): 23 to 25 s each on one H100.", "RPBE stresses of the perfect crystal, for its lattice, in the DFT code (2 atoms): 13 s on 16 vCPUs (AMD EPYC).", "RPBE single point, with a search for lower electronic states, in the DFT code, 5 runs (139 to 140 atoms): 24 to 27 s each on one H100.", "r²SCAN relaxations of forms, paths and saddles in the DFT code, 22 runs (95 to 139 atoms): 133 to 3,785 s each on 8 vCPUs (AMD EPYC, Intel Xeon).", "r²SCAN single point, with a search for lower electronic states, in the DFT code (140 atoms): 725 s on 16 vCPUs (AMD EPYC).", "PBEsol single point, with a search for lower electronic states, in the DFT code (140 atoms): 348 s on 16 vCPUs (AMD EPYC).", "RPBE single point, with a search for lower electronic states, in the DFT code (140 atoms): 343 s on 16 vCPUs (AMD EPYC).", "r²SCAN single point, with a search for lower electronic states, in the DFT code, 6 runs (95 to 96 atoms): 554 to 676 s each on 8 vCPUs (AMD EPYC).", "PBEsol single point, with a search for lower electronic states, in the DFT code, 5 runs (95 to 96 atoms): 238 to 297 s each on 8 vCPUs (AMD EPYC).", "RPBE single point, with a search for lower electronic states, in the DFT code, 5 runs (95 to 96 atoms): 251 to 352 s each on 8 vCPUs (AMD EPYC)."]}